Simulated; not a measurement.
{"formula": "MgNb5O8", "space_group": "P4/m", "property": "Bader charges", "method": {"name": "r²SCAN, with Bader's analysis of the density", "program": "our DFT code", "known_error": "In our tests on over 100 crystals, our DFT code's and VASP's mean charges of an element differed by 0.01 e in the median, and by about 0.3 e at most, in perchlorates, where our DFT code's match a calculation with all the electrons."}, "notes": ["Sites are numbered by element in the order of the structure's list, and are given only where an element's atoms differ by 0.05 e or more.", "A Bader charge is not an oxidation state: in a salt it's usually smaller, and in an alloy it also counts how the atoms share the space.", "Our own script averages the atoms' charges, and gives any maximum of the density on a bond between two like atoms of a non-metal or metalloid to those atoms.", "Electrons between the atoms, as in an electride, count as an atom's unless the density has a maximum there."], "values": {"mean_charges_e": {"Mg": 1.83, "Nb": 1.74, "O": -1.31}, "charges_of_unlike_sites_e": {"Nb1": 1.2, "Nb2": 1.87}, "mean_basin_volumes_Å3": {"Mg": 7.5, "Nb": 11.7, "O": 13.4}}, "structure": {"cell": {"a": 6.502, "c": 4.092}, "sites": [["Mg", "1a", 0, 0, 0], ["Nb", "1c", 0.5, 0.5, 0], ["Nb", "4k", 0.2086, 0.3962, 0.5], ["O", "4j", 0.1989, 0.3761, 0], ["O", "4k", 0.0959, 0.7086, 0.5]], "relaxed_in": "r²SCAN", "starting_structure": "a guess, made by putting other elements into another crystal's structure, and relaxing or resizing it with learned potentials"}, "ground_state": {"method": "r²SCAN", "program": "our DFT code", "energy_above_hull_meV_per_atom": 235, "magnetic_order": "none"}, "run_times": {"this_property": ["Our DFT code, r²SCAN single point with Bader charges (14 atoms, 504 k-points): 12 s on 16 vCPUs (AMD EPYC)."]}}